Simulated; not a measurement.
{"film": "amorphous InGaZnO₄ of low density (4.75 g/cm³)", "defect": "an added N₂ molecule", "method": "Plane-wave PAW DFT in our DFT code, at the one k-point (¼, ¼, ¼) and at the film's own fixed lattice. r²SCAN found the structures, with the middle of a smooth cutoff at 330 eV in the searches and then at 540 eV. HSE06, DD-PBE0 and HISS are single points at those structures, at 510 eV. DD-PBE0 has 1/ε∞ = 0.337 of exact exchange, by the film's calculated ε∞, and HISS is a double range-separated hybrid. An even number of electrons was relaxed without spin, and then tested for a lower magnetic state in r²SCAN, but not in the hybrids. \"HSE06, relaxed\" is no single point, but has each structure converged again in HSE06. At each charge DFT relaxed starting structures about the site. Where a first round of those gave a form of the wanted sort, with an even number of electrons, a learned potential proposed more. The lowest form of that sort was taken, which needn't be the lowest in the cell. Where hops were searched, it then settled, step by step, into any lower minimum that it reaches with its charge kept, either over less than 0.2 eV or, if that minimum is no hop away, by a way no higher than its lowest hop. The film wasn't annealed about it. Only whole, neutral N₂ was searched. The first starts lay within about 3.5 Å of the chosen O, and were followed wherever they relaxed to. No dispersion correction was added, which would lower a molecule's energy in the film. Its turning and rattling are treated as harmonic vibrations, which is crude in a wide void. A formation energy counts from the free molecule at rest. A site that has no such form, as one that traps nothing, has no value. Two sites that lead to one form count once. Each quantity is over the sites that have it in all the methods shown, if there are at least four, and a method that lacks over a fifth of its sites isn't shown. Any groups are by the metals about the defect's anion, or for a level or a filling about the O that was taken out.", "film's_making": "The film is modelled by 8 cubic, periodic and stoichiometric cells of 168 atoms, with no surface and no hydrogen of their own. A learned potential cooled each from a melt, at 10 K/ps from 1,900 to 700 K, in a swollen box that it then released, which left it less dense, with wider voids. r²SCAN relaxed the cells to zero pressure, though a cube keeps a shear stress of about 1 GPa, and aged them: it put a vacancy (neutral, and +2) or a proton at each O, or a hydride beside each metal atom, relaxed, undid that and relaxed again, and kept any form that was over 0.04 eV lower with no O–O or metal–metal bond. A wider search can still find lower ones. A sputtered or ALD film isn't made so, and its structure may differ.", "known_errors": {"levels": "At 30 sites of ten such defects in three compositions, r²SCAN's search was repeated with up to twice the starts and other random shakes. Of their 55 forms, 51 kept their energy within 0.05 eV. The other four differed by 0.3 to 0.5 eV (20 to 35% of r²SCAN's mean gap), two each way, so a search can miss a lower form. In cells four times as large, relaxed again in r²SCAN at the lower cutoff and with no new search, 55 formation energies moved by 0.13 eV, and 39 levels by 0.12 (root mean squares; both about 9% of that gap). Those of charged added O, of two holes and of two trapped electrons moved by up to 0.5. At the same structures, 16 r²SCAN levels differed in VASP by 0.04 eV, and 47 formation energies by 0.08 (root mean squares; 3 and 6% of that gap)."}, "lab_check": {"levels": "No energy or level of this defect in an amorphous film was compared with a measurement, so those and their trends with composition are unchecked."}, "density_g/cm³": 4.75, "sites": "8 in 8 cells, each an O that was chosen beside its cell's widest void", "of_which_had_their_hops_searched,_and_so_could_settle_lower": 8, "mean_gap_eV": {"r²SCAN": 1.49, "HSE06": 2.61, "DD-PBE0": 4.15, "HISS": 3.47, "HSE06, relaxed": 2.66}, "the formation energy at charge 0, in eV": {"sites": 8, "mean": {"r²SCAN": -0.21, "HSE06": -0.08, "DD-PBE0": -0.08, "HISS": -0.1}, "standard_deviation": {"r²SCAN": 0.03, "HSE06": 0.05, "DD-PBE0": 0.05, "HISS": 0.04}, "least": {"r²SCAN": -0.28, "HSE06": -0.14, "DD-PBE0": -0.15, "HISS": -0.17}, "most": {"r²SCAN": -0.17, "HSE06": -0.01, "DD-PBE0": -0.02, "HISS": -0.05}}}